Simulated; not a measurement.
{"series": "Adsorption of single atoms on bare tetragonal SrTiO₃(001), TiO₂-ended", "what_changes": "the element", "about": "These values are gathered from the members' own records, and the series may have further members that aren't given here. A pair of members is compared in the methods that have both. The methods disagree on it if two put it in opposite orders, each by more than any stated margin, and it's otherwise too close to tell if one is within that margin. Signs are counted likewise. A percentage is null where the mean size is within the margin. Agreement between methods doesn't show that they're right.", "quantities": [{"quantity": "adsorption energy, in eV", "methods_and_checks": ["Plane-wave PAW DFT, with one adsorbate in a periodic slab's cell. A learned potential proposed the poses, r²SCAN+rVV10 relaxed the best, and the other functionals took its lowest structure, which they relaxed again on metals and left as it was elsewhere, so another form may be lower in them. Each value is for the lowest structure found in which the adsorbate stays whole, counted from the clean slab and the free adsorbate, and is negative for binding. A member that reacted in every start, or in effect in its lowest structure, is missing. Reactions weren't searched for and no barrier was calculated, so a member with no remark on a lower product may be only metastable too. Members can also differ in their cell, as each one's coverage shows, and unlike surfaces in their slab's thickness and in how fully they're ended."], "members": [{"member": "H", "note": "0.8 per nm²; H bonded to the surface's O at 0.97 Å; this state may have a partly filled band, so its energy may depend more than usual on the coverage; its class is unchecked against measurements; its own record has a doubt", "r²SCAN+rVV10": -2.73, "rev-vdW-DF2": -2.84, "RPBE-D3": -2.75, "HSE06-D3": -2.47}, {"member": "N", "note": "0.8 per nm²; N bonded to the surface's Ti at 2.09 Å, with 2 Sr–O and 1 Ti–O bonds of the slab opened; its class is unchecked against measurements", "r²SCAN+rVV10": -2.46, "rev-vdW-DF2": -2.81, "RPBE-D3": -2.64, "HSE06-D3": -2.57, "ωB97M-V": -2.27}, {"member": "O", "note": "0.8 per nm²; O bonded to the surface's Ti at 1.89 Å; its class is unchecked against measurements", "r²SCAN+rVV10": -2.61, "rev-vdW-DF2": -2.9, "RPBE-D3": -2.5, "HSE06-D3": -2.47, "ωB97M-V": -2.5}, {"member": "F", "note": "0.8 per nm²; F bonded to the surface's Ti at 1.77 Å; this state may have a partly filled band, so its energy may depend more than usual on the coverage; its class is unchecked against measurements; its own record has a doubt", "r²SCAN+rVV10": -3.45, "rev-vdW-DF2": -3.81, "RPBE-D3": -3.55, "HSE06-D3": -2.62}, {"member": "Cl", "note": "0.8 per nm²; Cl bonded to the surface's Ti at 2.25 Å; this state may have a partly filled band, so its energy may depend more than usual on the coverage; its class is unchecked against measurements; its own record has a doubt", "r²SCAN+rVV10": -1.87, "rev-vdW-DF2": -2.02, "RPBE-D3": -1.95, "HSE06-D3": -1.2}], "agreement": {"margin": 0.05, "all methods": {"on_each_member's_sign": {"agree": 5, "disagree": 0}, "on_each_pair's_order": {"agree": 6, "disagree": 3, "too_close_to_tell": 1}}, "rev-vdW-DF2 against r²SCAN+rVV10": {"on_each_member's_sign": {"agree": 5, "disagree": 0}, "on_each_pair's_order": {"agree": 8, "disagree": 1, "too_close_to_tell": 1}, "mean_difference": -0.252, "mean_absolute_difference_as_percent_of_the_mean_size": 9.6, "mean_absolute_difference_in_changes_between_members_as_percent_of_their_mean_size": 20.4}, "RPBE-D3 against r²SCAN+rVV10": {"on_each_member's_sign": {"agree": 5, "disagree": 0}, "on_each_pair's_order": {"agree": 9, "disagree": 1}, "mean_difference": -0.054, "mean_absolute_difference_as_percent_of_the_mean_size": 3.7, "mean_absolute_difference_in_changes_between_members_as_percent_of_their_mean_size": 19.2}, "HSE06-D3 against r²SCAN+rVV10": {"on_each_member's_sign": {"agree": 5, "disagree": 0}, "on_each_pair's_order": {"agree": 6, "disagree": 2, "too_close_to_tell": 2}, "mean_difference": 0.358, "mean_absolute_difference_as_percent_of_the_mean_size": 15.3, "mean_absolute_difference_in_changes_between_members_as_percent_of_their_mean_size": 70.3}, "ωB97M-V against r²SCAN+rVV10": {"on_each_member's_sign": {"agree": 2, "disagree": 0}, "on_each_pair's_order": {"agree": 1, "disagree": 0}, "mean_difference": 0.15, "mean_absolute_difference_as_percent_of_the_mean_size": 5.9, "mean_absolute_difference_in_changes_between_members_as_percent_of_their_mean_size": 53.3}}}]}